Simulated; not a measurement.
{"series": "Adsorption of WF6 on F-ended (0001) faces of semiconductors", "what_changes": "the compound", "about": "These values are gathered from the members' own records, and the series may have further members that aren't given here. A pair of members is compared in the methods that have both. The methods disagree on it if two put it in opposite orders, each by more than any stated margin, and it's otherwise too close to tell if one is within that margin. Signs are counted likewise. A percentage is null where the mean size is within the margin. Agreement between methods doesn't show that they're right.", "quantities": [{"quantity": "adsorption energy, in eV", "methods_and_checks": ["Plane-wave PAW DFT, with one adsorbate in a periodic slab's cell. A learned potential proposed the poses, r²SCAN+rVV10 relaxed the best, and the other functionals took its lowest structure, which they relaxed again on metals and left as it was elsewhere, so another form may be lower in them. Each value is for the lowest structure found in which the adsorbate stays whole, counted from the clean slab and the free adsorbate, and is negative for binding. A member that reacted in every start, or in effect in its lowest structure, is missing. Reactions weren't searched for and no barrier was calculated, so a member with no remark on a lower product may be only metastable too. Members can also differ in their cell, as each one's coverage shows, and unlike surfaces in their slab's thickness and in how fully they're ended."], "members": [{"member": "AlN(0001), with three F for every four top Al atoms", "note": "1.0 per nm²; W bonded to the surface's F at 2.07 Å, with 5 Al–F bonds of the slab opened; its class is unchecked against measurements", "r²SCAN+rVV10": -2.32, "rev-vdW-DF2": -1.64, "RPBE-D3": -1.5, "HSE06-D3": -2.22, "ωB97M-V": -2.11}, {"member": "GaN(0001), with three F for every four top Ga atoms", "note": "1.0 per nm²; W bonded to the surface's F at 2.02 Å, with 2 Ga–F bonds of the slab opened; its class is unchecked against measurements", "r²SCAN+rVV10": -1.35, "rev-vdW-DF2": -0.69, "RPBE-D3": -0.37, "HSE06-D3": -1.19, "ωB97M-V": -1.31}, {"member": "fluorinated wurtzite ZnO(0001), with 5.6 bridging F per nm²", "note": "0.9 per nm²; W bonded to the surface's F at 1.97 Å, with 2 Zn–F bonds of the slab opened; the search also met a lower product of a reaction, at -2.07 eV in r²SCAN+rVV10; its class is unchecked against measurements", "r²SCAN+rVV10": -1.15, "rev-vdW-DF2": -0.64, "RPBE-D3": -0.42, "HSE06-D3": -1.04, "ωB97M-V": -1.09}], "agreement": {"margin": 0.05, "all methods": {"on_each_member's_sign": {"agree": 3, "disagree": 0}, "on_each_pair's_order": {"agree": 2, "disagree": 0, "too_close_to_tell": 1}}, "rev-vdW-DF2 against r²SCAN+rVV10": {"on_each_member's_sign": {"agree": 3, "disagree": 0}, "on_each_pair's_order": {"agree": 2, "disagree": 0, "too_close_to_tell": 1}, "mean_difference": 0.617, "mean_absolute_difference_as_percent_of_the_mean_size": 38.4, "mean_absolute_difference_in_changes_between_members_as_percent_of_their_mean_size": 14.5}, "RPBE-D3 against r²SCAN+rVV10": {"on_each_member's_sign": {"agree": 3, "disagree": 0}, "on_each_pair's_order": {"agree": 2, "disagree": 0, "too_close_to_tell": 1}, "mean_difference": 0.843, "mean_absolute_difference_as_percent_of_the_mean_size": 52.5, "mean_absolute_difference_in_changes_between_members_as_percent_of_their_mean_size": 21.4}, "HSE06-D3 against r²SCAN+rVV10": {"on_each_member's_sign": {"agree": 3, "disagree": 0}, "on_each_pair's_order": {"agree": 3, "disagree": 0}, "mean_difference": 0.123, "mean_absolute_difference_as_percent_of_the_mean_size": 7.7, "mean_absolute_difference_in_changes_between_members_as_percent_of_their_mean_size": 5.1}, "ωB97M-V against r²SCAN+rVV10": {"on_each_member's_sign": {"agree": 3, "disagree": 0}, "on_each_pair's_order": {"agree": 3, "disagree": 0}, "mean_difference": 0.103, "mean_absolute_difference_as_percent_of_the_mean_size": 6.4, "mean_absolute_difference_in_changes_between_members_as_percent_of_their_mean_size": 14.5}}}]}